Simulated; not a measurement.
{"formula": "CaRuSn4", "space_group": "I4/mcm", "property": "plasma frequency and Fermi velocity", "method": {"name": "r²SCAN", "program": "The DFT code and BoltzTraP2 26.3.1", "known_error": "In our tests on 28 metals, its plasma frequencies missed the measured ones by 13% in the median and were mostly too high, most of all in the magnets Fe and FeSn, at 1.7 and 2.6 times the measured."}, "notes": ["BoltzTraP2 interpolated the bands from 1221 irreducible k-points. The sums over the Fermi surface are at 300 K, without spin–orbit coupling. The plasma frequency is Drude's, unscreened. All electrons are taken to have one mean free path λ, which isn't calculated. Correlations that make electrons heavier are left out."], "structure": {"cell": {"a": 6.764, "c": 12.821}, "sites": [["Ca", "4c", 0, 0, 0], ["Ru", "4a", 0, 0, 0.25], ["Sn", "16l", 0.1564, 0.6564, 0.1557]], "relaxed_in": "r²SCAN", "starting_structure": "a guess, made by putting other elements into another crystal's structure, and relaxing or resizing it with learned potentials"}, "values": {"plasma_frequency_eV": 1.98, "rms_fermi_velocity_1e5_m_per_s": 3.34, "resistivity_times_mean_free_path_1e-16_ohm_m2": 50.4, "lowest_plasma_frequency_eV": 1.62, "highest_plasma_frequency_eV": 2.53, "resistivity_times_mean_free_path_along_best_axis_1e-16_ohm_m2": 35.3, "resistivity_times_mean_free_path_along_worst_axis_1e-16_ohm_m2": 64.1}, "ground_state": {"method": "r²SCAN", "program": "dft", "energy_above_hull_meV_per_atom": 57, "magnetic_order": "none"}, "notes_on_the_results": {"notes": ["The plasma frequency is 1.62 eV in the ab plane and 2.53 along c, with a root mean square of 1.98. On their own k-mesh, these sums have 0.33 states per eV and atom at the Fermi level.", "The resistivity times λ is 64.1 × 10⁻¹⁶ Ω m² in the ab plane and 35.3 along c, with a harmonic mean of 50.4."]}, "run_times": {"this_property": ["r²SCAN single point with band energies (12 atoms, 147 k-points, bands at 30 k-points): 17 s on 4 vCPUs (AMD EPYC).", "r²SCAN single point with band energies, 8 runs (12 atoms, 147 k-points): from 15 s (bands at 84 k-points) to 66 s (bands at 1,221 k-points) on 16 vCPUs (AMD EPYC), summing to 4.8 min.", "BoltzTraP2, band interpolation and Boltzmann transport, 5 runs (12 atoms): from 3 s (5 bands, 30 irreducible k-points) to 15 s (6 bands, 1,221 irreducible k-points) on 4 vCPUs (AMD EPYC), summing to 33 s.", "Together these used 80 vCPU-minutes."]}}